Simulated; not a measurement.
{"property": "nucleation of a metal on a surface: a small cluster, flat against heaped", "metal": "Mn", "atoms": 4, "substrate": "bare C54-TiSi₂(001)", "series": ["Mn clusters on bare C54-TiSi₂(001), by the number of atoms", "Clusters of 4 atoms on bare C54-TiSi₂(001), by the metal", "Clusters of 4 Mn atoms, by the substrate"], "slab": "The slab was cut from the bulk crystal, with 4 atomic layers. The lowest 2 are held at the bulk's places. Its cell has 96 atoms. This four-layer slab takes a slight (2×1) distortion, which is calculated and not a measured one. This clean face is only metastable. ", "method": "Plane-wave PAW DFT, with a dipole correction, a 3×3 k-mesh and 0.15 eV of Gaussian smearing, from which the energies are extrapolated to none. r²SCAN+rVV10 (cutoff 510 eV) chose the structures. RPBE (420 eV) and PBEsol (420 eV) relaxed those again wherever they give a value, with no wider search. All are on r²SCAN+rVV10's lattice. In the DFT code each final energy had a search for lower electronic states with collinear spins, which doesn't try every magnetic order. There is no spin–orbit, zero-point or thermal term, and no vibrations were calculated. The free atom is in each method's lowest state, which needn't be the real atom's.", "search": "The learned potentials PET-MAD-S v1.6.0 and PET-OMat-S v1.0.0 (with D3) and a third one relaxed 486 random, grown and altered starts, and any that split or came within 4.3 Å of its periodic image was dropped. r²SCAN+rVV10 at 450 eV on a 2×2 k-mesh shifted off Γ began to relax 19 of their low structures, and went on with 7, of which 3 had the full settings. A potential also chose some of the relaxations' steps, but every structure here ends on DFT's own forces (at most 0.06 eV/Å, or 0.08 in the other relaxed methods).", "definitions": "A cluster is heaped if an atom sits on top of others, or stands over 1.2 Å above one and clearly further from the slab, so an upright one counts. Any other is called flat, and can be tilted, puckered or even three-dimensional. Either may be a saddle. One under which a bond of the slab has parted counts apart, as reacted. Reactions, alloying and defects weren't searched for. But for their difference, the energies are of the lower of flat and heaped, and a positive binding is a gain.", "known_errors": "This method missed our own marks against measurements. In r²SCAN+rVV10, dimers' binding on metals had a median error of 47% (0.09 eV; always guessing the measured median gives 34%), too strong in 6 of 14, with the right sign in 10 of 11 changes over 0.1 eV. Lone atoms' binding, nearly all on metals, had a median error of 26% (0.53 eV; always guessing the measured median gives 15%), too strong in 21 of 26, with the right sign in 48 of 62 changes over 0.1 eV. Whether the flat cluster of six is the lower gave the observed wetting in 50 of 59 pairs, and wrongly said 'wets' in 9 and 'does not wet' in 0, while guessing that metals alone are wetted gets 50. No nitride, silica or passivated face was among these. A search of twice the effort from another seed, on 25 random pairs of this sort, ended over 0.1 eV lower for 8 of 129 structures and as much higher for 1 (by at most 1.2 eV, or 11% of that one's binding against free atoms). It found 6 forms that the first hadn't, and missed 3. With a denser mesh (and a metal one layer thicker) or a wider sheet, the binding per atom of 12 clusters of four against free atoms moved by at most 0.09 eV (2%). Heaped less flat moved by at most 0.11 eV (10% of its mean size), but for one case whose new search missed the lowest heap, by 2.0 eV.", "doubts": ["Some of these results are doubtful; see the notes after them."], "energies_eV": {"heaped less flat, for the whole cluster (positive if flat is lower)": {"r²SCAN+rVV10": 1.08, "RPBE": 0.95, "PBEsol": 1.21}, "binding per atom, against lone adatoms": {"r²SCAN+rVV10": 0.49, "RPBE": 0.5, "PBEsol": 0.61}, "binding of the last atom, against a lone adatom": {"r²SCAN+rVV10": 0.46, "RPBE": 0.37, "PBEsol": 0.58}, "binding per atom, against free atoms": {"r²SCAN+rVV10": 2.98, "RPBE": 2.66, "PBEsol": 3.69}, "binding against two clusters, of 2 and 2 atoms": {"r²SCAN+rVV10": 0.51, "RPBE": 0.49, "PBEsol": 0.74}}, "agreement_on_the_sign": {"heaped less flat, for the whole cluster (positive if flat is lower)": "all 3 methods agree", "binding per atom, against lone adatoms": "all 3 methods agree"}, "changes_of_form": ["The methods' values for the flat cluster are of unlike magnetic states, whose atoms' moments sum to 16.1 μB in r²SCAN+rVV10, 14.0 μB in RPBE and 11.7 μB in PBEsol."], "reacted_over_the_lowest_intact_in_r²SCAN+rVV10_eV": -2.49, "structures_in_r²SCAN+rVV10": {"surface_cell_ang": [[12.55, 0.0], [-1.76, 12.49]], "flat": {"shape": "planar", "raised_atoms": 0, "distances_between_neighbours_ang": [2.68, 2.69, 2.88, 2.91, 2.92], "each_atom's_nearest_in_the_slab_ang": ["Si 2.40, Si 2.41, Ti 2.52", "Si 2.44, Si 2.44, Ti 2.73", "Si 2.48, Si 2.53, Ti 2.57", "Si 2.46, Si 2.50, Ti 2.54"], "heights_over_the_clean_slab's_highest_atom_but_H_ang": [1.71, 1.94, 1.8, 1.86], "largest_move_of_a_slab_atom_but_H_ang": 0.39, "bader_charge_e": 0.44, "atoms'_Hirshfeld_moments_muB": [3.9, 4.3, 4.0, 3.9], "moment_of_the_cell_muB": 13.1, "work_function_eV": 3.69, "binding_within_the_cluster_lifted_off_and_frozen_eV": 3.26, "binding_of_that_frozen_cluster_to_the_slab_eV": 8.67, "distance_to_its_periodic_image_ang": 9.4, "atoms_from_its_middle_ang": ["Mn -1.88 1.56 -0.12", "Mn 1.77 -1.50 0.12", "Mn 1.00 1.08 -0.02", "Mn -0.89 -1.14 0.03"], "nearest_slab_atoms_ang": ["Si -3.43 0.85 -1.80", "Si -1.31 3.20 -1.79", "Si 0.41 -2.40 -1.70", "Si 2.40 -0.10 -1.78", "Si -2.47 -1.64 -1.78", "Si 1.30 2.75 -1.83", "Ti -0.58 0.43 -1.95", "Ti 3.17 -2.66 -1.92", "Ti -4.04 3.50 -1.87"]}, "heaped": {"shape": "three-dimensional", "raised_atoms": 1, "distances_between_neighbours_ang": [2.5, 2.52, 2.56, 2.58, 2.74, 2.96], "each_atom's_nearest_in_the_slab_ang": ["Si 2.35, Si 2.42", "Si 2.36, Si 2.47", "Si 2.47, Si 2.65", "Si 4.09"], "heights_over_the_clean_slab's_highest_atom_but_H_ang": [1.8, 1.89, 2.1, 3.94], "largest_move_of_a_slab_atom_but_H_ang": 0.32, "bader_charge_e": 0.23, "atoms'_Hirshfeld_moments_muB": [3.7, 3.9, -4.3, -4.7], "moment_of_the_cell_muB": -3.7, "work_function_eV": 3.68, "binding_within_the_cluster_lifted_off_and_frozen_eV": 3.85, "binding_of_that_frozen_cluster_to_the_slab_eV": 6.99, "distance_to_its_periodic_image_ang": 10.0, "atoms_from_its_middle_ang": ["Mn 1.13 0.89 -0.63", "Mn -1.48 0.05 -0.54", "Mn 0.50 -1.58 -0.33", "Mn -0.14 0.65 1.51"], "nearest_slab_atoms_ang": ["Si 1.94 2.08 -2.48", "Si -2.79 0.52 -2.46", "Si 0.00 -0.15 -2.51", "Si 1.04 -2.77 -2.43", "Ti 2.74 -0.60 -2.46", "Ti -1.82 -2.14 -2.47", "Ti -0.81 2.44 -2.40"]}, "reacted": {"shape": "planar", "distances_between_neighbours_ang": [2.35, 2.47, 2.59, 2.63], "each_atom's_nearest_in_the_slab_ang": ["Si 2.57, Si 2.94", "Si 2.22, Si 2.28, Si 2.29, Si 2.33, Ti 2.42", "Si 2.26, Si 2.30, Si 2.31, Si 2.31, Ti 2.40, Ti 2.59", "Si 2.43, Si 2.46"], "heights_over_the_clean_slab's_highest_atom_but_H_ang": [1.92, -0.44, -0.42, 0.87], "slab_bonds_parted": {"Si–Si": 8, "Si–Ti": 4}, "largest_move_of_a_slab_atom_but_H_ang": 1.38, "bader_charge_e": -0.84, "atoms'_Hirshfeld_moments_muB": [4.3, 1.0, -0.5, -3.8], "moment_of_the_cell_muB": 0.0, "work_function_eV": 3.96, "distance_to_its_periodic_image_ang": 8.6, "atoms_from_its_middle_ang": ["Mn 0.14 1.72 1.44", "Mn -0.47 -2.70 -0.92", "Mn 0.38 1.62 -0.90", "Mn -0.04 -0.64 0.39"], "nearest_slab_atoms_ang": ["Si -1.59 -4.41 -0.06", "Si 1.46 3.39 -0.01", "Si -1.88 -2.60 -2.72", "Si 0.84 -3.20 -2.73", "Si 1.78 1.49 -2.71", "Si -1.76 0.81 -0.61", "Si -0.95 2.09 -2.73", "Si 1.72 -1.96 -0.65", "Ti 2.45 0.47 -0.49", "Ti -2.58 -1.59 -0.48", "Ti 1.27 -4.52 -0.51", "Ti -1.44 3.43 -0.54", "Ti -0.05 -0.55 -2.58", "Ti 0.85 4.09 -2.60", "Ti -0.96 -5.20 -2.63"]}}, "lone_adatom": {"binding_against_the_free_atom_eV": {"r²SCAN+rVV10": 2.49, "RPBE": 2.16, "PBEsol": 3.08}, "in_r²SCAN+rVV10": {"each_atom's_nearest_in_the_slab_ang": ["Si 2.40, Si 2.40"], "heights_over_the_clean_slab's_highest_atom_but_H_ang": [1.87], "largest_move_of_a_slab_atom_but_H_ang": 0.2, "bader_charge_e": 0.16, "atoms'_Hirshfeld_moments_muB": [4.4], "moment_of_the_cell_muB": 2.2, "work_function_eV": 3.8}}, "free_atom's_unpaired_electrons": {"r²SCAN+rVV10": 5.0, "RPBE": 5.0, "PBEsol": 5.0}, "clean_slab_in_r²SCAN+rVV10": {"work_function_eV": 3.84}, "other_runs": "Those of the lone adatom, the clean slab and the other references are in this pair's record of two atoms, and each smaller cluster's in its own.", "notes_on_the_results": {"doubts": ["With 1, 2, 3 and 4 Mn a reacted structure lies lower in r²SCAN+rVV10, so the intact ones that the energies use are only metastable."]}, "run_times": ["relaxations with a learned potential, and not DFT, 5 runs (100 atoms): 1 to 21 s each on one shared H100.", "search for a cluster's structures on the learned potential PET-MAD-S v1.6.0 (100 atoms): 621 s on 8 vCPUs (Intel Xeon).", "search for a cluster's structures on the learned potential PET-OMat-S v1.0.0 (100 atoms): 663 s on 8 vCPUs (AMD EPYC).", "r²SCAN+rVV10 points of a first look at a cluster, in the DFT code, 7 runs (100 atoms): 18 to 25 s each on one H100.", "r²SCAN+rVV10 points of a first look at a cluster (first steps chosen on PET-MAD-S v1.6.0, corrected to them), in the DFT code, 7 runs (100 atoms): 28 to 45 s each on one H100.", "r²SCAN+rVV10 points of a first look at a cluster (first steps chosen on PET-OMat-S v1.0.0, corrected to them), in the DFT code, 5 runs (100 atoms): 25 to 30 s each on one H100.", "r²SCAN+rVV10 points that relax a cluster, in the DFT code, 3 runs (100 atoms): 11 to 17 s each on one H100.", "r²SCAN+rVV10 points that relax a cluster (first steps chosen on PET-OMat-S v1.0.0, corrected to them), in the DFT code (100 atoms): 25 s on one H100.", "r²SCAN+rVV10 points that relax a cluster (first steps chosen on PET-MAD-S v1.6.0, corrected to them), in the DFT code, 3 runs (100 atoms): 32 to 58 s each on one H100.", "r²SCAN+rVV10 points that relax a cluster, with the search for lower states, in the DFT code, 2 runs (100 atoms): 89 to 106 s each on one H100.", "r²SCAN+rVV10 points that relax a cluster, with the search for lower states (first steps chosen on PET-MAD-S v1.6.0, corrected to them), in the DFT code (100 atoms): 110 s on one H100.", "RPBE points that relax a cluster, with the search for lower states, in the DFT code, 2 runs (100 atoms): 49 to 50 s each on one H100.", "PBEsol points that relax a cluster, with the search for lower states, in the DFT code, 2 runs (100 atoms): 63 to 74 s each on one H100.", "r²SCAN+rVV10 single points of a cluster lifted off its slab, with the search for lower states, in the DFT code, 2 runs (4 atoms): 12 to 15 s each on one H100."]}